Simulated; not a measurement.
{"formula": "Y3Sc2Sn3", "space_group": "P6_3/mcm", "property": "orbital make-up of the electronic states", "method": {"name": "r²SCAN, with Löwdin's projections of the states", "program": "our DFT code", "known_error": "In our tests on 61 crystals, our DFT code and VASP agreed within 0.05 eV on a centre and 1 point on a share nine times in ten, but another choice of orbitals often changes a share by 10 to 60% of itself, and typically moves a centre by 0.1 eV, or by 0.3 for an early metal's d and 0.7 for a metal's p."}, "notes": ["Our DFT code projects the states on free atoms' orbitals, made orthogonal by Löwdin's method, and our own script averages over energy, so counts and shares are approximate.", "A shell's centre is the mean energy of the middle 80% of its filled states, over all its element's atoms, and its marks are the means around their 10% and 90% points. Its count includes its share of the bonds, so a formally empty shell has one too.", "Energies are from the Fermi level, and states are counted down to −17 eV. A shell may have gaps between its marks, so its centre is a mean and needn't be a level. Weight in a distant band can pull a mark far out, and the centre too.", "Densities of states are of both spins, and are converged to about 5%, except beside narrow peaks and in dips. Those at the Fermi level are averaged over about 0.1 eV, so beside a steep edge they take in its tail.", "The rest of the states lies in shells that aren't named, such as most elements' outer s, or in no orbital, as between the atoms. Most metals' empty p shells aren't projected on, so their neighbours' counts and shares take in part of that weight.", "The d shells of Y and Sc are wide enough to take in part of the neighbours' states, so their weight in the filled states and at the Fermi level can be too high.", "These states are calculated without spin–orbit coupling, which would split Sn 5p."], "caution": "The crystal's structure or ground state is in some doubt; see the notes after the results.", "values": {"filled_shells": {"Y 4d": {"electrons_per_atom": 2.0, "centre_eV": -1.53, "lower_mark_eV": -5.4, "upper_mark_eV": -0.3}, "Sc 3d": {"electrons_per_atom": 1.8, "centre_eV": -1.56, "lower_mark_eV": -4.7, "upper_mark_eV": -0.2}, "Sn 5s": {"electrons_per_atom": 1.4, "centre_eV": -7.56, "lower_mark_eV": -8.5, "upper_mark_eV": -5.4}, "Sn 5p": {"electrons_per_atom": 3.3, "centre_eV": -2.23, "lower_mark_eV": -3.9, "upper_mark_eV": -0.9}}, "states_at_the_fermi_level_per_eV_per_atom": 0.49, "mean_states_per_eV_per_atom_in_ranges_from_the_fermi_level": {"−1.5 to 0 eV": 0.71, "−0.3 to 0 eV": 0.48, "0 to 0.3 eV": 0.74, "0 to 1.5 eV": 0.84}, "shares_at_the_fermi_level_percent": {"Sc 3d": 46, "Y 4d": 42, "Sn 5p": 5, "the rest": 7}, "states_at_the_fermi_level_per_eV_per_atom_of_its_element": {"Y 4d": 0.56, "Sc 3d": 0.91, "Sn 5s": 0.006, "Sn 5p": 0.062}}, "structure": {"cell": {"a": 8.784, "c": 6.296}, "sites": [["Y", "6g", 0.2413, 0, 0.25], ["Sc", "4d", "1/3", "2/3", 0], ["Sn", "6g", 0.6007, 0, 0.25]], "relaxed_in": "r²SCAN", "starting_structure": "a guess, made by putting other elements into another crystal's structure, and relaxing or resizing it with learned potentials"}, "ground_state": {"method": "r²SCAN", "program": "our DFT code", "energy_above_hull_meV_per_atom": 0, "magnetic_order": "ferromagnetic", "kind_of_order_is_decided_in_this_method": false}, "notes_on_the_results": {"notes": ["Within 1.5 eV of the Fermi level the density of states, per eV and atom and averaged over about 0.1 eV, is highest (1.16) at −0.90 eV. It stays above half of that from −1.43 to −0.68 eV. Within 1.5 eV of the Fermi level it is lowest (0.47) at −0.15 eV.", "The remaining notes are on the crystal's structure and ground state.", "The magnetic order is undecided, since the lowest states are too close to rank with confidence. DFT often gives a metal weak moments that the real one lacks, so this one's may not be real."]}, "run_times": {"this_property": ["Our DFT code, r²SCAN single point with density of states (16 atoms, 150 k-points, 891-point k-mesh for the density of states, spin-polarised): 66 s on 16 vCPUs (AMD EPYC)."]}}